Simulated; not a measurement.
{"material": "Fm-3m Co₂MnGa(100) on Pa-3 PtP₂(100)", "family": "metals on semiconductors and insulators", "design": {"substrate": "PtP2", "film": "Co2MnGa", "fit": 1}, "method": "One abrupt interface between two stoichiometric slabs in vacuum, at 0 K, with the film strained to the substrate. Indices are on the axes of each space group's standard setting. Each crystal was relaxed beforehand in r²SCAN+rVV10 in VASP. The learned potential PET-MAD ranked its faces and endings, and with D3 chose the arrangement, and but for magnetic metals and some other magnets set the film's thinning and inner displacements and each slab's far face, which DFT holds as they are. r²SCAN+rVV10 in our DFT code (PAW, 480 eV, dipole correction) relaxed up to 6 Å on each side of the interface, and the same atoms of each slab alone, for up to three pairs of endings. The values are those of the pair with the highest work of separation less the cost of its two cuts, which is the potential's less what the bare slabs gain in DFT. Band edges are those of the unstrained bulk crystals in HSE06, plus any spin–orbit shift from r²SCAN in VASP, lined up by the atoms' potentials in each slab's middle, and followed to the interface along any field there.", "check_against_measurements": {"summary": "The barriers were compared with published measurements on 249 pairs, whatever face was measured and with a pair's two barriers related by its measured gap, and were 0.45 eV off for electrons and 0.53 for holes (root mean square), with the largest misses on wide gaps. Their differences between two substrates under one metal beat predicting none, though for electrons only narrowly without the gaps of over 5 eV, but those between two metals on one substrate didn't: they were 0.44 eV off against 0.38, though 70% of those measured at 0.2 eV or more had the right sign. The works were compared with those of 62 pairs, mostly from liquid drops on ceramics or glass and then raised by 28% (the median by which the solid metals' calculated surface energies exceed their liquids' measured surface tensions), and were 0.76 J/m² too high on average, most of all on nitrides, SiC and diamond, and their differences were worse than predicting none (1.04 against 0.54 J/m²). The dipole is unchecked. Where two metals' barriers were calculated to differ by 0.65 eV or more, the measured difference was typically a third of that, so a ranking of metals is the calculation's, and may not hold in real contacts. The 25 electron barriers that were calculated at 0.6 eV or less, with 1.5 eV or more for holes, were 0.5 eV too low on average. About a fifth of the library was added after this comparison: most of its magnets, ordered alloys and semimetals, every crystal of over 24 atoms, and those with Pr, Nd or a noble gas. Eleven electron barriers with those metals, seven of them Cr's, were then 0.77 eV off, or 0.43 without Cr on BN, which was 2.2 eV too low. Three more were stopped unfinished.", "properties": {"electron barrier": {"bar": "missed, with an error in a change of substrate of 0.63 eV, against a bar of 0.40 and 1.31 for predicting no change", "least_change_taken_as_resolved": "0.65 eV"}, "hole barrier": {"bar": "missed, with an error in a change of substrate of 0.80 eV, against a bar of 0.40 and 1.71 for predicting no change", "least_change_taken_as_resolved": "0.8 eV"}}, "failed": {"a barrier's change between two metals on one substrate": "an error of 0.44 eV, against a bar of 0.40 and 0.38 for predicting no change", "work of separation": "an error in a change of 1.04 J/m², against a bar of 0.45 and 0.54 for predicting no change"}}, "known_limit": "Against measurements of liquid metals on crystals with a gap, this method's works of separation did worse than predicting no change. They are those of ideal, clean faces, and can be many times the measured ones, above all on diamond, SiC and nitrides.", "warnings": ["r²SCAN often makes a magnetic metal's moments too large, as it may Co₂MnGa's.", "Nothing tests how far the two crystals would react in time, or whether this interface could be grown. Other faces, endings or oxygen contents can give very different values."], "caution": "Some of these results are doubtful; see the notes after them.", "substrate": {"formula": "PtP2", "space_group": "Pa-3", "lattice_lengths_A": [5.713, 5.713, 5.713], "face": "(100)", "cells_in_the_ending": 1, "outer_planes_before_relaxing": "P₂, Pt₂ at 0.6 Å, P₂ at 1.3 Å, P₂ at 2.9 Å", "on_the_relaxed_bare_face": "each element's outermost atom lies at a depth of 0.0 Å for P and 0.7 Å for Pt", "hse06_gap_eV": 1.76, "r2scan_rvv10_gap_without_spin_orbit_coupling_eV": 1.41, "spin_orbit_coupling_included": true, "bare_ionisation_energy_eV": 6.14, "bare_electron_affinity_eV": 4.38}, "film": {"formula": "Co2MnGa", "space_group": "Fm-3m", "lattice_lengths_A": [5.66, 5.66, 5.66], "face": "(100)", "cells_in_the_ending": 1, "outer_planes_before_relaxing": "Co₂, MnGa at 1.4 Å, Co₂ at 2.8 Å", "on_the_relaxed_bare_face": "each element's outermost atom lies at a depth of 0.0 Å for Co, 1.5 Å for Ga and 1.6 Å for Mn", "note": "The lattice lengths are the unstrained crystal's, and the bare levels the strained film's.", "bare_work_function_eV": 4.4}, "fit": "2 cells of Co₂MnGa(100) on 1 of PtP₂(100), with [010] along [010], in 32.6 Å² and 88 atoms; the film is strained by +0.9% and +0.9% in the plane and −1.0% along its normal", "values": {"electron_barrier_eV": 0.87, "hole_barrier_eV": 0.88, "work_of_separation_J_per_m2": 4.16, "shortest_distance_across_A": 2.11, "interface_dipole_eV": -0.86}, "standard_errors": {}, "definitions": {"electron_barrier_eV": "The substrate's conduction edge less the Fermi level.", "hole_barrier_eV": "The Fermi level less the substrate's valence edge.", "work_of_separation_J_per_m2": "The energy to part the interface into two relaxed slabs, with the film still strained.", "shortest_distance_across_A": "The shortest distance between an atom of the substrate and one of the film.", "interface_dipole_eV": "How far joining raises the film's levels against the substrate's, from where a common vacuum level puts them."}, "search": ["the learned potential PET-MAD, with D3's dispersion, relaxed 32 placings of 2 pairs of endings, and has a work of separation of 3.73 J/m² for this one", "PtP₂ ends, before relaxing and in one cell of its face, in P₂, Pt₂ at 0.6 Å, P₂ at 1.3 Å, P₂ at 2.9 Å", "Co₂MnGa ends, before relaxing and in one cell of its face, in Co₂, MnGa at 1.4 Å, Co₂ at 2.8 Å", "the potential has no spin, and was given Ni in place of Co and Cr in place of Mn", "in the search, magnetic Co₂MnGa kept its bulk's structure throughout"], "other_endings": ["in the same DFT with Co₂MnGa ending in MnGa, Co₂ at 1.4 Å, MnGa at 2.8 Å, which ranks 2.01 J/m² behind: electron barrier 1.07 eV, hole barrier 0.68 eV, dipole −1.63 eV and work of separation 2.22 J/m², with a bare work function of 3.82 eV for Co₂MnGa and Mn–P nearest across (its joined cell's furthest atom, of P, moved 0.16 Å; less sure, for states deep in a bare slab's gap)"], "bonding": "shortest distance across 2.11 Å (Co–P, the film's atom first); contacts within 1.17 times their covalent radii and 0.7 Å of both atoms' shortest: Co–P 30.6 per nm² at 2.11–2.64 Å, Mn–P 6.1 per nm² at 2.51 Å, Co–Pt 18.4 per nm² at 2.66–2.77 Å", "magnetism": ["bulk Co₂MnGa is ferromagnetic, with 0.8 µB on Co and 3.0 µB on Mn and 4.4 µB for each formula unit, which came lowest from 10 collinear starts in VASP's r²SCAN before it was relaxed, by 36 meV for each magnetic atom; longer and non-collinear orders weren't tried, and the real crystal's may differ", "in our DFT code's spheres, which differ from VASP's, its magnetic atoms nearest the interface have 1.0 to 1.3 µB on Co, against 1.9 µB on Co at the bare face; inside the slab they have 2.9 µB on Mn and 0.9 µB on Co", "with spins started as in the bulk, the joined cell has 49.6 µB, and its parts 52.1"], "moments_of_the_structures_atoms_bohr_magnetons": [-0.0, -0.0, 0.0, 0.0, 0.0, 0.0, 0.0, 0.0, 0.0, 0.0, 0.0, 0.0, 0.0, 0.0, 0.0, 0.0, 0.0, 0.0, 0.0, 0.0, 0.0, 0.0, 0.0, 0.0, 0.0, 0.0, 0.0, 0.0, -0.0, -0.0, 0.0, 0.0, 0.0, 0.0, 0.01, 0.01, -0.0, -0.0, 0.0, 0.0, -0.01, -0.01, -0.01, -0.01, 0.02, 0.02, -0.02, -0.02, 3.73, -0.08, 1.15, 1.15, 2.94, -0.08, 0.9, 0.91, 2.94, -0.08, 0.91, 0.92, 2.96, -0.08, 1.08, 1.09, 3.18, -0.07, 1.3, 1.01, 3.73, -0.08, 1.15, 1.15, 2.94, -0.08, 0.91, 0.9, 2.94, -0.08, 0.92, 0.91, 2.96, -0.08, 1.09, 1.08, 3.18, -0.07, 1.01, 1.3], "structure": {"cell_A": [[5.713, 0.0, 0.0], [0.0, 5.713, 0.0], [0.0, 0.0, 50.4]], "symbols": "P P Pt Pt P P P P Pt Pt P P P P Pt Pt P P P P Pt Pt P P P P Pt Pt P P P P Pt Pt P P P P Pt Pt P P P P Pt Pt P P Mn Ga Co Co Mn Ga Co Co Mn Ga Co Co Mn Ga Co Co Mn Ga Co Co Mn Ga Co Co Mn Ga Co Co Mn Ga Co Co Mn Ga Co Co Mn Ga Co Co", "substrate_atoms": 48, "positions_from_the_learned_potential_A": [[3.55, 3.59, 7.61], [5.02, 0.73, 7.61], [5.67, 2.86, 8.29], [2.9, 0.0, 8.29], [2.22, 2.24, 8.71], [0.63, 5.1, 8.71], [3.49, 5.07, 10.43], [5.08, 2.22, 10.43], [0.0, 5.71, 11.04], [2.85, 2.85, 11.04], [2.22, 0.64, 11.65], [0.64, 3.49, 11.65], [3.48, 3.48, 13.26], [5.08, 0.63, 13.26], [0.0, 2.86, 13.88], [2.86, 0.0, 13.88], [2.23, 2.23, 14.51], [0.63, 5.08, 14.51], [3.48, 5.08, 16.11], [5.08, 2.23, 16.11], [0.0, 0.0, 16.74], [2.86, 2.86, 16.74], [2.23, 0.63, 17.37], [0.63, 3.48, 17.37], [3.48, 3.48, 18.97], [5.08, 0.63, 18.97], [0.0, 2.86, 19.6], [2.86, 0.0, 19.6], [2.23, 2.23, 20.22], [0.63, 5.08, 20.22], [3.48, 5.08, 21.83], [5.08, 2.23, 21.83], [0.0, 0.0, 22.45], [2.86, 2.86, 22.45], [2.23, 0.63, 23.08], [0.63, 3.48, 23.08], [3.48, 3.48, 24.68], [5.09, 0.62, 24.68], [0.0, 2.85, 25.31], [2.85, 5.71, 25.31], [2.22, 2.22, 25.92], [0.64, 5.07, 25.93], [3.46, 4.99, 27.51], [5.11, 2.13, 27.51], [5.66, 5.6, 28.08], [2.91, 2.74, 28.08], [2.68, 0.57, 29.1], [0.18, 3.42, 29.09], [2.85, 0.6, 42.79], [2.85, 3.45, 42.79], [1.43, 4.88, 41.39], [1.43, 2.02, 41.39], [2.85, 3.45, 39.99], [2.85, 0.6, 39.99], [1.43, 2.02, 38.59], [4.28, 2.02, 38.59], [2.85, 0.6, 37.19], [2.85, 3.45, 37.19], [4.28, 2.02, 35.79], [1.43, 2.02, 35.79], [2.85, 3.45, 34.39], [2.85, 0.6, 34.39], [1.43, 2.02, 32.99], [4.28, 2.02, 32.99], [2.85, 0.6, 31.59], [2.85, 3.45, 31.59], [4.28, 2.02, 30.19], [1.43, 2.02, 30.19], [5.71, 3.45, 42.79], [5.71, 0.6, 42.79], [4.28, 2.02, 41.39], [4.28, 4.88, 41.39], [5.71, 0.6, 39.99], [5.71, 3.45, 39.99], [4.28, 4.88, 38.59], [1.43, 4.88, 38.59], [5.71, 3.45, 37.19], [5.71, 0.6, 37.19], [1.43, 4.88, 35.79], [4.28, 4.88, 35.79], [5.71, 0.6, 34.39], [5.71, 3.45, 34.39], [4.28, 4.88, 32.99], [1.43, 4.88, 32.99], [5.71, 3.45, 31.59], [5.71, 0.6, 31.59], [1.43, 4.88, 30.19], [4.28, 4.88, 30.19]], "relaxed_positions_A": [[3.55, 3.59, 7.61], [5.02, 0.73, 7.61], [5.67, 2.86, 8.29], [2.9, 0.0, 8.29], [2.22, 2.24, 8.71], [0.63, 5.1, 8.71], [3.49, 5.07, 10.43], [5.08, 2.22, 10.43], [0.0, 5.71, 11.04], [2.85, 2.85, 11.04], [2.22, 0.64, 11.65], [0.64, 3.49, 11.65], [3.48, 3.48, 13.26], [5.08, 0.63, 13.26], [0.0, 2.86, 13.88], [2.86, 0.0, 13.88], [2.23, 2.23, 14.51], [0.63, 5.08, 14.51], [3.48, 5.08, 16.11], [5.08, 2.23, 16.11], [0.0, 0.0, 16.74], [2.86, 2.86, 16.74], [2.23, 0.63, 17.37], [0.63, 3.48, 17.37], [3.48, 3.48, 18.97], [5.08, 0.63, 18.97], [0.0, 2.86, 19.6], [2.86, 0.0, 19.6], [2.23, 2.23, 20.22], [0.63, 5.08, 20.22], [3.48, 5.08, 21.83], [5.08, 2.23, 21.83], [0.0, 0.0, 22.45], [2.86, 2.86, 22.45], [2.23, 0.63, 23.08], [0.63, 3.48, 23.08], [3.47, 3.48, 24.68], [5.1, 0.62, 24.68], [-0.0, 2.86, 25.3], [2.86, 5.71, 25.3], [2.21, 2.22, 25.97], [0.65, 5.08, 25.97], [3.53, 5.02, 27.48], [5.04, 2.16, 27.48], [5.68, 5.74, 28.14], [2.89, 2.88, 28.14], [2.69, 0.4, 29.08], [0.17, 3.26, 29.08], [2.86, 0.25, 42.75], [2.86, 3.1, 42.75], [1.43, 4.53, 41.35], [1.43, 1.68, 41.35], [2.86, 3.1, 39.95], [2.86, 0.25, 39.95], [1.43, 1.68, 38.55], [4.28, 1.68, 38.55], [2.86, 0.25, 37.15], [2.86, 3.1, 37.15], [4.28, 1.68, 35.75], [1.43, 1.68, 35.75], [2.85, 3.1, 34.35], [2.85, 0.25, 34.35], [1.42, 1.68, 32.93], [4.29, 1.68, 32.95], [2.89, 0.26, 31.58], [2.87, 3.08, 31.54], [4.35, 1.63, 29.97], [1.34, 1.69, 30.07], [5.71, 3.1, 42.75], [5.71, 0.25, 42.75], [4.28, 1.68, 41.35], [4.28, 4.53, 41.35], [5.71, 0.25, 39.95], [5.71, 3.1, 39.95], [4.28, 4.53, 38.55], [1.43, 4.53, 38.55], [5.71, 3.1, 37.15], [5.71, 0.25, 37.15], [1.43, 4.53, 35.75], [4.28, 4.53, 35.75], [5.72, 0.25, 34.35], [5.72, 3.11, 34.35], [4.28, 4.53, 32.95], [1.43, 4.53, 32.93], [5.68, 3.12, 31.58], [5.7, 0.23, 31.54], [1.52, 4.55, 30.07], [4.22, 4.48, 29.97]], "largest_force_eV_per_A": 0.043}, "notes_on_the_results": {"warnings": ["Alone, the slab of PtP₂ has states deep in its gap, as a face that isn't fully reconstructed does. Its bare levels, the dipole and the work may therefore be far from a real surface's, and so may the line-up where the crystals hardly bond."]}, "run_times": ["structure search with the learned potential PET-MAD and D3 (88 atoms): 150 s on 16 vCPUs (Intel Xeon).", "r²SCAN+rVV10 potentials and edges of a bulk crystal in our DFT code (12 atoms): 4 s on 16 vCPUs (AMD EPYC).", "HSE06 band edges of a bulk crystal in our DFT code (12 atoms): 7 s on 16 vCPUs (AMD EPYC).", "r²SCAN+rVV10 relaxation of a slab in our DFT code, 7 runs (40 to 88 atoms): 100 to 4,082 s each on 16 vCPUs (Intel Xeon).", "r²SCAN+rVV10 single point of a slab in our DFT code, 2 runs (88 atoms): 336 to 763 s each on 60 vCPUs (AMD EPYC, Intel Xeon).", "r²SCAN+rVV10 single point of a slab in our DFT code, 3 runs (40 to 48 atoms): 129 to 623 s each on 16 vCPUs (Intel Xeon)."]}